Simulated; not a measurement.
{"series": "Adsorption of the hydrogen halides on Ge(100)-(2×1), with one H on each dimer atom", "what_changes": "the halogen", "about": "These values are gathered from the members' own records, and the series may have further members that aren't given here. A pair of members is compared in the methods that have both. The methods disagree on it if two put it in opposite orders, each by more than any stated margin, and it's otherwise too close to tell if one is within that margin. Signs are counted likewise. A percentage is null where the mean size is within the margin. Agreement between methods doesn't show that they're right.", "quantities": [{"quantity": "adsorption energy, in eV", "methods_and_checks": ["Plane-wave PAW DFT, with one adsorbate in a periodic slab's cell. A learned potential proposed the poses, r²SCAN+rVV10 relaxed the best, and the other functionals took its lowest structure, which they relaxed again on metals and left as it was elsewhere, so another form may be lower in them. Each value is for the lowest structure found in which the adsorbate stays whole, counted from the clean slab and the free adsorbate, and is negative for binding. A member that reacted in every start, or in effect in its lowest structure, is missing. Reactions weren't searched for and no barrier was calculated, so a member with no remark on a lower product may be only metastable too. Members can also differ in their cell, as each one's coverage shows, and unlike surfaces in their slab's thickness and in how fully they're ended."], "members": [{"member": "HF", "note": "0.8 per nm²; no bond to the surface; its class is unchecked against measurements", "r²SCAN+rVV10": -0.24, "rev-vdW-DF2": -0.19, "RPBE-D3": -0.17, "HSE06-D3": -0.2, "ωB97M-V": -0.22}, {"member": "HCl", "note": "0.8 per nm²; no bond to the surface; its class is unchecked against measurements", "r²SCAN+rVV10": -0.2, "rev-vdW-DF2": -0.18, "RPBE-D3": -0.19, "HSE06-D3": -0.25, "ωB97M-V": -0.22}, {"member": "HBr", "note": "0.8 per nm²; no bond to the surface; its class is unchecked against measurements", "r²SCAN+rVV10": -0.21, "rev-vdW-DF2": -0.19, "RPBE-D3": -0.21, "HSE06-D3": -0.29, "ωB97M-V": -0.23}], "agreement": {"margin": 0.05, "all methods": {"on_each_member's_sign": {"agree": 3, "disagree": 0}, "on_each_pair's_order": {"agree": 0, "disagree": 0, "too_close_to_tell": 3}}, "rev-vdW-DF2 against r²SCAN+rVV10": {"on_each_member's_sign": {"agree": 3, "disagree": 0}, "on_each_pair's_order": {"agree": 0, "disagree": 0, "too_close_to_tell": 3}, "mean_difference": 0.03, "mean_absolute_difference_as_percent_of_the_mean_size": 13.8, "mean_absolute_difference_in_changes_between_members_as_percent_of_their_mean_size": null}, "RPBE-D3 against r²SCAN+rVV10": {"on_each_member's_sign": {"agree": 3, "disagree": 0}, "on_each_pair's_order": {"agree": 0, "disagree": 0, "too_close_to_tell": 3}, "mean_difference": 0.0267, "mean_absolute_difference_as_percent_of_the_mean_size": 12.3, "mean_absolute_difference_in_changes_between_members_as_percent_of_their_mean_size": null}, "HSE06-D3 against r²SCAN+rVV10": {"on_each_member's_sign": {"agree": 3, "disagree": 0}, "on_each_pair's_order": {"agree": 0, "disagree": 0, "too_close_to_tell": 3}, "mean_difference": -0.03, "mean_absolute_difference_as_percent_of_the_mean_size": 26.2, "mean_absolute_difference_in_changes_between_members_as_percent_of_their_mean_size": null}, "ωB97M-V against r²SCAN+rVV10": {"on_each_member's_sign": {"agree": 3, "disagree": 0}, "on_each_pair's_order": {"agree": 0, "disagree": 0, "too_close_to_tell": 3}, "mean_difference": -0.00667, "mean_absolute_difference_as_percent_of_the_mean_size": 9.2, "mean_absolute_difference_in_changes_between_members_as_percent_of_their_mean_size": null}}}]}